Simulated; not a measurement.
{"series": "Pairs of Ti on a site of Al with a defect on a site of Al in wurtzite AlN, at the charge +1", "what_changes": "the partner", "about": "These values are gathered from the members' own records, and the series may have further members that aren't given here. A pair of members is compared in the methods that have both. The methods disagree on it if two put it in opposite orders, each by more than any stated margin, and it's otherwise too close to tell if one is within that margin. Signs are counted likewise. A percentage is null where the mean size is within the margin. Agreement between methods doesn't show that they're right.", "quantities": [{"quantity": "the relaxation volume with the Fermi level tied to the conduction band's edge, in Å³", "methods_and_checks": ["Plane-wave PAW DFT, from supercells' stresses, with each method on its own lattice. Against measurements, and as a share of their mean size, HSE06 missed the volumes of 12 dopants in Si, Ge, GaAs and diamond by 20% on average, the pressure shifts of 16 levels in Si, Ge, GaAs and InP by 19%, and the traceless dipoles of 6 defects in Si and diamond by 26%, with every clear sign right. Most of those levels' shifts are largely the band's own. No other host was checked, and so no oxide or nitride."], "members": [{"member": "Be on a site of Al", "HSE06": 7.9, "DD-r²SCAN": 8.2, "r²SCAN": 7.8}, {"member": "Ca on a site of Al", "HSE06": 21.6, "DD-r²SCAN": 21.7, "r²SCAN": 21.6}, {"member": "Ge on a site of Al", "HSE06": 12.2, "DD-r²SCAN": 12.3, "r²SCAN": 12.2}, {"member": "Hf on a site of Al", "HSE06": 19.1, "DD-r²SCAN": 19.2, "r²SCAN": 18.8}, {"member": "Mg on a site of Al", "HSE06": 14.9, "DD-r²SCAN": 15.1, "HSEsol": 14.4}, {"member": "Sc on a site of Al", "HSE06": 16.6, "DD-r²SCAN": 16.7, "r²SCAN": 16.6}, {"member": "Si on a site of Al", "HSE06": 8.2, "DD-r²SCAN": 8.4, "r²SCAN": 8.1}, {"member": "Y on a site of Al", "HSE06": 21.9, "DD-r²SCAN": 22.1, "r²SCAN": 22.1}, {"member": "Zn on a site of Al", "HSE06": 13.7, "DD-r²SCAN": 13.9, "r²SCAN": 12.9}, {"member": "Zr on a site of Al", "HSE06": 19.4, "DD-r²SCAN": 19.7, "r²SCAN": 19.3}], "agreement": {"margin": 0.7, "all methods": {"on_each_member's_sign": {"agree": 10, "disagree": 0}, "on_each_pair's_order": {"agree": 41, "disagree": 0, "too_close_to_tell": 4}}, "DD-r²SCAN against HSE06": {"on_each_member's_sign": {"agree": 10, "disagree": 0}, "on_each_pair's_order": {"agree": 42, "disagree": 0, "too_close_to_tell": 3}, "mean_difference": 0.18, "mean_absolute_difference_as_percent_of_the_mean_size": 1.2, "mean_absolute_difference_in_changes_between_members_as_percent_of_their_mean_size": 1.5}, "r²SCAN against HSE06": {"on_each_member's_sign": {"agree": 9, "disagree": 0}, "on_each_pair's_order": {"agree": 32, "disagree": 0, "too_close_to_tell": 4}, "mean_difference": -0.133, "mean_absolute_difference_as_percent_of_the_mean_size": 1.1, "mean_absolute_difference_in_changes_between_members_as_percent_of_their_mean_size": 4.5}}}]}